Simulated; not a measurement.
{"material": "I-43m Li₃NbO₄(110) on F-43m ErAuSn(110)", "family": "junctions of semiconductors and insulators", "design": {"substrate": "ErAuSn", "film": "Li3NbO4", "fit": 1}, "method": "One abrupt interface between two stoichiometric slabs in vacuum, at 0 K, with the film strained to the substrate. Indices are on the axes of each space group's standard setting. Each crystal was relaxed beforehand in r²SCAN+rVV10 in VASP. The learned potential PET-MAD ranked its faces and endings, and with D3 chose the arrangement, and but for magnetic metals and some other magnets set the film's thinning and inner displacements and each slab's far face, which DFT holds as they are. r²SCAN+rVV10 in our DFT code (PAW, 480 eV, dipole correction) relaxed up to 6 Å on each side of the interface, and the same atoms of each slab alone, for up to three pairs of endings. The values are those of the pair with the highest work of separation less the cost of its two cuts, which is the potential's less what the bare slabs gain in DFT. Band edges are those of the unstrained bulk crystals in HSE06, plus any spin–orbit shift from r²SCAN in VASP, lined up by the atoms' potentials in each slab's middle, and followed to the interface along any field there.", "check_against_measurements": {"summary": "The valence offsets were compared with published measurements on 103 pairs, whatever face was measured, and the conduction offsets on 40, many of them derived from measured gaps. They were 0.91 and 0.93 eV off (root mean square). Half of the valence offsets were within 0.38 eV, but 19 missed by over 1 eV, and the worst by 3.9 eV. Sorted afterwards, those with a face that is said to be made neutral by a partly filled plane, or with a warning of a field, did no better than predicting no change, and those with a gap of over 6 eV were about 1.2 eV off. The work and the dipole are unchecked. About a fifth of the library was added after this comparison: most of its magnets, ordered alloys and semimetals, every crystal of over 24 atoms, and those with Pr, Nd or a noble gas.", "properties": {"valence offset": {"bar": "missed, with a mean error in a change of 0.92 eV, against a bar of 0.35 and 1.76 for predicting no change", "least_change_taken_as_resolved": "0.95 eV"}, "conduction offset": {"bar": "missed, with a mean error in a change of 0.70 eV, against a bar of 0.35 and 1.42 for predicting no change", "least_change_taken_as_resolved": "0.95 eV"}}}, "known_limit": "Where our DFT code holds a lanthanide's 4f shell in the core, it uses pslibrary's PAW files with an added f projector. That projector was set by agreement with VASP, so a repeat in VASP isn't wholly independent.", "warnings": ["The 4f electrons of Er are held in the core, as for a trivalent atom, by pslibrary's PAW files with an added f projector that was set by agreement with VASP.", "Only those faces of Li₃NbO₄ that have small cells were tried, so it may have one of lower energy.", "Nothing tests how far the two crystals would react in time, or whether this interface could be grown. Other faces, endings or oxygen contents can give very different values."], "caution": "Some of these results are doubtful; see the notes after them.", "substrate": {"formula": "ErAuSn", "space_group": "F-43m", "lattice_lengths_A": [6.618, 6.618, 6.618], "face": "(110)", "cells_in_the_ending": 1, "outer_planes_before_relaxing": "ErAuSn, ErAuSn at 2.3 Å", "on_the_relaxed_bare_face": "each element's outermost atom lies at a depth of 0.0 Å for Sn, 0.2 Å for Er and 0.3 Å for Au", "hse06_gap_eV": 0.03, "r2scan_rvv10_gap_without_spin_orbit_coupling_eV": 0.1, "spin_orbit_coupling_included": true, "bare_ionisation_energy_eV": 3.93, "bare_electron_affinity_eV": 3.91}, "film": {"formula": "Li3NbO4", "space_group": "I-43m", "lattice_lengths_A": [8.359, 8.359, 8.359], "face": "(110)", "cells_in_the_ending": 1, "outer_planes_before_relaxing": "Li₂O₂, Li₃NbO₃ at 1.5 Å, O at 1.7 Å (the cut goes through a plane of Li₄O₄, and leaves it partly filled, with Li₂O₂)", "on_the_relaxed_bare_face": "each element's outermost atom lies at a depth of 0.0 Å for O, 0.1 Å for Li and 1.1 Å for Nb", "note": "The lattice lengths are the unstrained crystal's, and the bare levels the strained film's.", "hse06_gap_eV": 5.48, "r2scan_rvv10_gap_without_spin_orbit_coupling_eV": 4.44, "spin_orbit_coupling_included": true, "bare_ionisation_energy_eV": 7.21, "bare_electron_affinity_eV": 1.72}, "fit": "2 cells of Li₃NbO₄(110) on 3 of ErAuSn(110), with [001] along [1-1-2], in 92.9 Å² and 282 atoms; the film is strained by −3.0% and −3.0% in the plane and +2.0% along its normal", "values": {"valence_offset_eV": -4.53, "conduction_offset_eV": 0.92, "work_of_separation_J_per_m2": 1.5, "shortest_distance_across_A": 2.18, "interface_dipole_eV": -1.26, "alignment": "straddling (type I), with the lower conduction edge in ErAuSn and the higher valence edge in ErAuSn"}, "standard_errors": {}, "definitions": {"valence_offset_eV": "The film's valence edge less the substrate's.", "conduction_offset_eV": "The film's conduction edge less the substrate's.", "work_of_separation_J_per_m2": "The energy to part the interface into two relaxed slabs, with the film still strained.", "shortest_distance_across_A": "The shortest distance between an atom of the substrate and one of the film.", "interface_dipole_eV": "How far joining raises the film's levels against the substrate's, from where a common vacuum level puts them."}, "search": ["the learned potential PET-MAD, with D3's dispersion, relaxed 48 placings of 2 pairs of endings, and has a work of separation of 1.58 J/m² for this one", "ErAuSn ends, before relaxing and in one cell of its face, in ErAuSn, ErAuSn at 2.3 Å", "Li₃NbO₄ ends, before relaxing and in one cell of its face, in Li₂O₂, Li₃NbO₃ at 1.5 Å, O at 1.7 Å (the cut goes through a plane of Li₄O₄, and leaves it partly filled, with Li₂O₂)", "the potential has no spin, and was given Y in place of Er"], "other_endings": ["in the same DFT with Li₃NbO₄ ending in Li₂O₂, Li₃NbO₃ at 1.4 Å, O at 1.5 Å, Li₂Nb₂O₄ at 2.9 Å (the cut goes through a plane of Li₄O₄, and leaves it partly filled, with Li₂O₂), which ranks 0.08 J/m² behind: valence offset −4.68 eV, conduction offset +0.78 eV, dipole −1.52 eV and work of separation 1.27 J/m², with a bare ionisation energy of 7.10 eV for Li₃NbO₄ and O–Er nearest across (its joined cell's furthest atom, of Au, moved 0.85 Å; less sure, for next to no gap in the joined cell)"], "bonding": "shortest distance across 2.18 Å (O–Er, the film's atom first); contacts within 1.17 times their covalent radii and 0.7 Å of both atoms' shortest: O–Er 4.3 per nm² at 2.18–2.29 Å, Li–Au 2.2 per nm² at 2.54–2.87 Å, Li–Sn 4.3 per nm² at 2.61–3.12 Å", "structure": {"cell_A": [[4.679, 6.618, 0.0], [-9.359, 6.618, 0.0], [0.0, 0.0, 56.0]], "symbols": "Er Au Sn Er Au Sn Er Au Sn Er Au Sn Er Au Sn Er Au Sn Er Au Sn Er Au Sn Er Au Sn Er Au Sn Er Au Sn Er Au Sn Er Au Sn Er Au Sn Er Au Sn Er Au Sn Er Au Sn Er Au Sn Er Au Sn Er Au Sn Er Au Sn Er Au Sn Er Au Sn Er Au Sn Er Au Sn Er Au Sn Er Au Sn Er Au Sn Er Au Sn Er Au Sn Li O O Li Nb Li Li O Li O O O Li Li Nb Nb O O O O O O O Li O Li Li Nb Li Li O O O O Li Li Nb Li Li O Li O O O Li Li Nb Nb O O O O O O O Li O Li Li Nb Li Li O O O O Li Li Nb Li Li O Li O O O Li Li Nb Nb O O O O O O O Li O Li Li Nb Li O O Li Li O O Li Nb Li Li O Li O O O Li Li Nb Nb O O O O O O O Li O Li Li Nb Li Li O O O O Li Li Nb Li Li O Li O O O Li Li Nb Nb O O O O O O O Li O Li Li Nb Li Li O O O O Li Li Nb Li Li O Li O O O Li Li Nb Nb O O O O O O O Li O Li Li Nb Li O O Li", "substrate_atoms": 90, "positions_from_the_learned_potential_A": [[-2.34, 9.95, 7.55], [-4.68, 8.14, 7.53], [-2.34, 6.57, 7.35], [-4.68, 6.65, 9.88], [-7.02, 4.99, 9.91], [-4.68, 9.95, 9.89], [-2.34, 9.93, 12.28], [-4.68, 8.27, 12.28], [-2.34, 6.62, 12.28], [-4.68, 6.62, 14.62], [-7.02, 4.96, 14.62], [-4.68, 9.93, 14.62], [-2.34, 9.93, 16.96], [-4.68, 8.27, 16.96], [-2.34, 6.62, 16.96], [-4.68, 6.62, 19.3], [-7.02, 4.96, 19.3], [-4.68, 9.93, 19.3], [-2.34, 9.93, 21.64], [-4.68, 8.27, 21.64], [-2.34, 6.62, 21.64], [-4.68, 6.62, 23.98], [-2.34, 11.58, 23.98], [-4.68, 9.93, 23.98], [-2.32, 9.93, 26.36], [-4.67, 8.18, 26.41], [-2.33, 6.66, 26.35], [-4.62, 6.79, 29.1], [-2.27, 11.42, 28.69], [-4.74, 9.94, 28.58], [2.34, 3.33, 7.55], [-0.0, 1.53, 7.53], [-7.02, 6.57, 7.35], [0.0, 0.03, 9.88], [2.34, 4.99, 9.91], [-0.0, 3.33, 9.89], [2.34, 3.31, 12.28], [0.0, 1.65, 12.28], [-7.02, 6.62, 12.28], [0.0, 0.0, 14.62], [2.34, 4.96, 14.62], [0.0, 3.31, 14.62], [2.34, 3.31, 16.96], [0.0, 1.65, 16.96], [-7.02, 6.62, 16.96], [0.0, 0.0, 19.3], [2.34, 4.96, 19.3], [0.0, 3.31, 19.3], [2.34, 3.31, 21.64], [0.0, 1.65, 21.64], [-7.02, 6.62, 21.64], [0.0, 0.0, 23.98], [2.34, 4.96, 23.98], [0.0, 3.31, 23.98], [-6.99, 9.89, 26.3], [0.01, 1.58, 26.35], [-7.01, 6.59, 26.46], [-0.06, 0.12, 28.92], [2.34, 4.87, 28.66], [-0.01, 3.45, 28.43], [-2.34, 3.33, 7.55], [-0.0, 8.14, 7.53], [2.34, 6.57, 7.35], [0.0, 6.65, 9.88], [-2.34, 4.99, 9.91], [-4.68, 3.33, 9.89], [-2.34, 3.31, 12.28], [0.0, 8.27, 12.28], [2.34, 6.62, 12.28], [0.0, 6.62, 14.62], [-2.34, 4.96, 14.62], [-4.68, 3.31, 14.62], [-2.34, 3.31, 16.96], [0.0, 8.27, 16.96], [2.34, 6.62, 16.96], [0.0, 6.62, 19.3], [-2.34, 4.96, 19.3], [-4.68, 3.31, 19.3], [-2.34, 3.31, 21.64], [0.0, 8.27, 21.64], [2.34, 6.62, 21.64], [0.0, 6.62, 23.98], [-2.34, 4.96, 23.98], [-4.68, 3.31, 23.98], [-2.37, 3.22, 26.25], [-0.01, 8.22, 26.44], [2.32, 6.6, 26.39], [0.0, 6.63, 28.96], [-2.44, 4.89, 28.42], [-4.61, 3.27, 28.95], [-2.22, 4.42, 48.49], [-8.15, 5.86, 48.65], [-0.98, 1.19, 48.64], [0.01, 2.75, 48.44], [0.23, 0.35, 47.57], [0.06, 5.33, 47.22], [-4.53, 8.32, 47.22], [1.28, 1.91, 47.3], [-6.95, 9.98, 46.9], [-1.09, 3.56, 47.21], [-5.7, 6.8, 47.08], [-5.68, 11.74, 47.12], [-6.87, 7.76, 45.78], [0.31, 2.7, 45.71], [2.25, 6.0, 45.75], [-4.41, 10.72, 45.69], [-1.14, 5.99, 45.76], [-3.29, 7.5, 45.76], [-5.65, 9.31, 45.71], [1.35, 4.35, 45.72], [-5.61, 11.78, 44.35], [-5.61, 6.75, 44.25], [-1.01, 3.5, 44.28], [-6.92, 10.01, 44.23], [-8.03, 8.41, 44.25], [-4.62, 8.45, 44.06], [0.27, 5.05, 44.06], [-9.1, 6.89, 44.05], [-6.7, 7.55, 42.81], [0.09, 2.75, 42.81], [-0.96, 0.97, 42.82], [-8.03, 5.97, 42.82], [-5.69, 9.28, 42.64], [1.38, 4.28, 42.65], [-4.59, 6.06, 42.65], [-2.02, 4.25, 42.65], [-6.76, 10.2, 41.41], [-4.43, 8.35, 41.38], [0.08, 5.16, 41.38], [-5.69, 11.71, 41.21], [-9.24, 6.69, 41.19], [-5.7, 6.82, 41.17], [-0.94, 3.45, 41.17], [-7.97, 8.49, 41.08], [-2.14, 4.47, 39.72], [-4.34, 6.02, 39.72], [-0.07, 2.67, 39.71], [-6.73, 7.38, 39.72], [-5.79, 9.29, 39.72], [1.42, 4.19, 39.71], [-7.99, 6.01, 39.72], [-0.94, 1.03, 39.72], [-7.97, 8.49, 38.35], [-0.94, 3.46, 38.26], [-5.7, 6.82, 38.26], [-9.24, 6.69, 38.24], [-5.69, 11.71, 38.22], [0.09, 5.16, 38.06], [-4.43, 8.35, 38.05], [-6.76, 10.2, 38.02], [-2.02, 4.24, 36.78], [-4.59, 6.06, 36.78], [1.38, 4.28, 36.79], [-5.69, 9.28, 36.79], [-8.03, 5.97, 36.61], [-0.96, 0.97, 36.62], [0.09, 2.75, 36.62], [-6.7, 7.56, 36.62], [-9.1, 6.89, 35.41], [0.27, 5.05, 35.4], [-4.61, 8.45, 35.39], [-8.04, 8.4, 35.18], [-6.91, 10.01, 35.22], [-1.03, 3.51, 35.14], [-5.63, 6.76, 35.11], [-5.6, 11.8, 35.06], [-6.82, 7.78, 33.71], [0.32, 2.76, 33.78], [-4.77, 5.98, 33.63], [-4.4, 10.7, 33.72], [-1.13, 6.0, 33.64], [-3.3, 7.51, 33.64], [-5.64, 9.31, 33.66], [1.36, 4.36, 33.67], [-5.64, 11.78, 32.36], [-5.66, 6.76, 32.21], [-1.06, 3.54, 32.23], [-6.9, 10.04, 32.39], [1.3, 1.92, 32.22], [-4.58, 8.37, 32.14], [0.12, 5.24, 32.24], [-9.07, 6.99, 32.08], [0.05, 2.74, 30.99], [-0.92, 1.04, 30.78], [-8.2, 6.01, 30.71], [-2.11, 4.38, 30.87], [-4.56, 11.04, 48.49], [-1.14, 5.86, 48.65], [-3.32, 7.81, 48.64], [-2.33, 9.37, 48.44], [-2.11, 6.96, 47.57], [-6.96, 5.33, 47.22], [-2.19, 1.7, 47.22], [-1.06, 8.53, 47.3], [-4.61, 3.36, 46.9], [-3.43, 10.17, 47.21], [1.32, 6.8, 47.08], [-3.34, 5.12, 47.12], [0.15, 7.76, 45.78], [-2.03, 9.32, 45.71], [-4.76, 6.0, 45.75], [-2.07, 4.1, 45.69], [-8.16, 5.99, 45.76], [-0.95, 0.88, 45.76], [-3.31, 2.69, 45.71], [-5.67, 4.35, 45.72], [-3.27, 5.16, 44.35], [1.41, 6.75, 44.25], [-3.35, 10.11, 44.28], [-4.58, 3.39, 44.23], [-1.02, 8.41, 44.25], [-2.28, 1.83, 44.06], [-6.75, 5.05, 44.06], [-2.08, 6.89, 44.05], [0.32, 7.55, 42.81], [-2.25, 9.37, 42.81], [-3.3, 7.59, 42.82], [-1.01, 5.97, 42.82], [-3.35, 2.66, 42.64], [-5.64, 4.28, 42.65], [2.43, 6.06, 42.65], [-4.36, 10.86, 42.65], [-4.42, 3.58, 41.41], [-2.09, 1.74, 41.38], [-6.93, 5.16, 41.38], [-3.35, 5.09, 41.21], [-2.22, 6.69, 41.19], [1.32, 6.82, 41.17], [-3.28, 10.07, 41.17], [-0.95, 8.49, 41.08], [-4.48, 11.09, 39.72], [2.68, 6.02, 39.72], [-2.41, 9.29, 39.71], [0.29, 7.38, 39.72], [-3.45, 2.67, 39.72], [-5.6, 4.19, 39.71], [-0.97, 6.01, 39.72], [-3.28, 7.65, 39.72], [-0.95, 8.49, 38.35], [-3.28, 10.07, 38.26], [1.32, 6.82, 38.26], [-2.22, 6.69, 38.24], [-3.35, 5.09, 38.22], [-6.93, 5.16, 38.06], [-2.09, 1.74, 38.05], [-4.42, 3.58, 38.02], [-4.36, 10.86, 36.78], [2.43, 6.06, 36.78], [-5.64, 4.28, 36.79], [-3.35, 2.66, 36.79], [-1.01, 5.97, 36.61], [-3.3, 7.59, 36.62], [-2.25, 9.37, 36.62], [0.32, 7.56, 36.62], [-2.09, 6.88, 35.4], [-6.74, 5.05, 35.38], [-2.28, 1.84, 35.4], [-1.03, 8.4, 35.16], [-4.59, 3.39, 35.21], [-3.34, 10.12, 35.14], [1.4, 6.76, 35.15], [-3.29, 5.18, 35.04], [0.18, 7.76, 33.71], [-2.03, 9.35, 33.73], [2.26, 6.0, 33.67], [-2.1, 4.07, 33.72], [-8.11, 6.0, 33.65], [-0.94, 0.91, 33.67], [-3.34, 2.69, 33.65], [-5.66, 4.34, 33.64], [-3.29, 5.14, 32.31], [1.33, 6.8, 32.31], [-3.41, 10.16, 32.2], [-4.62, 3.37, 32.33], [-1.13, 8.51, 32.18], [-2.27, 1.72, 32.04], [-6.88, 5.22, 32.04], [-2.09, 6.97, 32.01], [-2.5, 9.33, 30.64], [-3.37, 7.55, 30.74], [-0.99, 5.99, 30.81], [-4.57, 11.05, 30.96]], "relaxed_positions_A": [[-2.34, 9.95, 7.55], [-4.68, 8.14, 7.53], [-2.34, 6.57, 7.35], [-4.68, 6.65, 9.88], [-7.02, 4.99, 9.91], [-4.68, 9.95, 9.89], [-2.34, 9.93, 12.28], [-4.68, 8.27, 12.28], [-2.34, 6.62, 12.28], [-4.68, 6.62, 14.62], [-7.02, 4.96, 14.62], [-4.68, 9.93, 14.62], [-2.34, 9.93, 16.96], [-4.68, 8.27, 16.96], [-2.34, 6.62, 16.96], [-4.68, 6.62, 19.3], [-7.02, 4.96, 19.3], [-4.68, 9.93, 19.3], [-2.34, 9.93, 21.64], [-4.68, 8.27, 21.64], [-2.34, 6.62, 21.64], [-4.68, 6.62, 23.98], [-2.34, 11.58, 23.98], [-4.68, 9.93, 23.98], [-2.34, 9.95, 26.36], [-4.68, 8.22, 26.32], [-2.36, 6.69, 26.28], [-4.58, 6.82, 28.96], [-2.22, 11.48, 28.63], [-4.79, 9.98, 28.52], [2.34, 3.33, 7.55], [-0.0, 1.53, 7.53], [-7.02, 6.57, 7.35], [0.0, 0.03, 9.88], [2.34, 4.99, 9.91], [-0.0, 3.33, 9.89], [2.34, 3.31, 12.28], [0.0, 1.65, 12.28], [-7.02, 6.62, 12.28], [0.0, 0.0, 14.62], [2.34, 4.96, 14.62], [0.0, 3.31, 14.62], [2.34, 3.31, 16.96], [0.0, 1.65, 16.96], [-7.02, 6.62, 16.96], [0.0, 0.0, 19.3], [2.34, 4.96, 19.3], [0.0, 3.31, 19.3], [2.34, 3.31, 21.64], [0.0, 1.65, 21.64], [-7.02, 6.62, 21.64], [0.0, 0.0, 23.98], [2.34, 4.96, 23.98], [0.0, 3.31, 23.98], [-7.01, 9.88, 26.25], [0.01, 1.57, 26.29], [-7.0, 6.61, 26.39], [-0.01, 0.1, 28.83], [2.31, 5.05, 28.51], [0.02, 3.45, 28.37], [-2.34, 3.33, 7.55], [-0.0, 8.14, 7.53], [2.34, 6.57, 7.35], [0.0, 6.65, 9.88], [-2.34, 4.99, 9.91], [-4.68, 3.33, 9.89], [-2.34, 3.31, 12.28], [0.0, 8.27, 12.28], [2.34, 6.62, 12.28], [0.0, 6.62, 14.62], [-2.34, 4.96, 14.62], [-4.68, 3.31, 14.62], [-2.34, 3.31, 16.96], [0.0, 8.27, 16.96], [2.34, 6.62, 16.96], [0.0, 6.62, 19.3], [-2.34, 4.96, 19.3], [-4.68, 3.31, 19.3], [-2.34, 3.31, 21.64], [0.0, 8.27, 21.64], [2.34, 6.62, 21.64], [0.0, 6.62, 23.98], [-2.34, 4.96, 23.98], [-4.68, 3.31, 23.98], [-2.35, 3.23, 26.22], [-0.03, 8.26, 26.34], [2.31, 6.66, 26.32], [-0.16, 6.52, 28.75], [-2.52, 4.91, 28.34], [-4.59, 3.18, 28.94], [-2.21, 4.41, 48.43], [-8.15, 5.85, 48.59], [-0.98, 1.18, 48.57], [0.01, 2.74, 48.38], [0.23, 0.33, 47.51], [0.07, 5.32, 47.16], [-4.53, 8.3, 47.16], [1.29, 1.9, 47.24], [-6.94, 9.97, 46.84], [-1.08, 3.54, 47.14], [-5.7, 6.79, 47.02], [-5.68, 11.72, 47.06], [-6.87, 7.75, 45.72], [0.31, 2.69, 45.65], [2.26, 5.98, 45.69], [-4.4, 10.7, 45.62], [-1.13, 5.98, 45.69], [-3.28, 7.48, 45.7], [-5.64, 9.3, 45.65], [1.35, 4.34, 45.66], [-5.61, 11.77, 44.29], [-5.61, 6.74, 44.19], [-1.01, 3.48, 44.21], [-6.91, 10.0, 44.17], [-8.03, 8.39, 44.19], [-4.61, 8.44, 44.0], [0.27, 5.04, 44.0], [-9.09, 6.88, 43.99], [-6.7, 7.54, 42.75], [0.09, 2.74, 42.75], [-0.96, 0.96, 42.76], [-8.03, 5.96, 42.75], [-5.69, 9.27, 42.58], [1.38, 4.27, 42.59], [-4.58, 6.05, 42.59], [-2.02, 4.23, 42.59], [-6.75, 10.19, 41.35], [-4.42, 8.34, 41.32], [0.09, 5.15, 41.31], [-5.69, 11.7, 41.15], [-9.24, 6.68, 41.13], [-5.69, 6.8, 41.11], [-0.94, 3.44, 41.11], [-7.96, 8.48, 41.02], [-2.14, 4.46, 39.65], [-4.34, 6.01, 39.65], [-0.06, 2.66, 39.65], [-6.73, 7.37, 39.65], [-5.79, 9.28, 39.65], [1.42, 4.18, 39.65], [-7.98, 6.0, 39.65], [-0.93, 1.02, 39.65], [-7.96, 8.48, 38.29], [-0.94, 3.44, 38.2], [-5.69, 6.8, 38.2], [-9.24, 6.68, 38.18], [-5.69, 11.7, 38.16], [0.09, 5.15, 37.99], [-4.43, 8.34, 37.99], [-6.75, 10.19, 37.96], [-2.02, 4.23, 36.72], [-4.59, 6.05, 36.72], [1.38, 4.27, 36.73], [-5.69, 9.27, 36.72], [-8.03, 5.96, 36.55], [-0.96, 0.96, 36.55], [0.09, 2.74, 36.56], [-6.7, 7.54, 36.56], [-9.09, 6.88, 35.34], [0.27, 5.04, 35.29], [-4.6, 8.43, 35.28], [-8.02, 8.4, 35.13], [-6.9, 10.02, 35.12], [-1.02, 3.5, 35.07], [-5.62, 6.74, 35.06], [-5.6, 11.79, 35.01], [-6.82, 7.76, 33.62], [0.32, 2.77, 33.71], [-4.77, 5.96, 33.56], [-4.4, 10.7, 33.65], [-1.13, 6.01, 33.58], [-3.31, 7.5, 33.58], [-5.65, 9.32, 33.61], [1.39, 4.37, 33.64], [-5.65, 11.79, 32.3], [-5.68, 6.77, 32.18], [-1.0, 3.6, 32.18], [-6.93, 10.03, 32.32], [1.27, 1.91, 32.18], [-4.61, 8.37, 32.03], [0.13, 5.23, 32.14], [-9.13, 7.01, 32.0], [0.02, 2.74, 30.92], [-0.9, 1.05, 30.64], [-8.22, 6.01, 30.68], [-2.08, 4.34, 30.77], [-4.55, 11.03, 48.43], [-1.13, 5.85, 48.59], [-3.32, 7.8, 48.57], [-2.33, 9.36, 48.38], [-2.11, 6.95, 47.51], [-6.95, 5.32, 47.16], [-2.19, 1.69, 47.16], [-1.05, 8.52, 47.24], [-4.6, 3.35, 46.84], [-3.42, 10.16, 47.14], [1.32, 6.79, 47.02], [-3.34, 5.11, 47.06], [0.15, 7.75, 45.72], [-2.03, 9.31, 45.65], [-4.76, 5.98, 45.69], [-2.06, 4.09, 45.62], [-8.15, 5.98, 45.69], [-0.94, 0.87, 45.7], [-3.3, 2.68, 45.65], [-5.67, 4.34, 45.66], [-3.27, 5.15, 44.29], [1.41, 6.74, 44.19], [-3.35, 10.1, 44.21], [-4.57, 3.38, 44.17], [-1.01, 8.39, 44.19], [-2.27, 1.82, 44.0], [-6.75, 5.04, 44.0], [-2.07, 6.88, 43.99], [0.32, 7.54, 42.75], [-2.25, 9.36, 42.75], [-3.3, 7.58, 42.76], [-1.01, 5.96, 42.75], [-3.35, 2.65, 42.58], [-5.64, 4.27, 42.59], [2.43, 6.05, 42.59], [-4.36, 10.85, 42.59], [-4.42, 3.57, 41.35], [-2.08, 1.72, 41.32], [-6.93, 5.15, 41.31], [-3.35, 5.08, 41.15], [-2.22, 6.68, 41.13], [1.33, 6.8, 41.11], [-3.28, 10.06, 41.11], [-0.94, 8.48, 41.02], [-4.48, 11.07, 39.65], [2.68, 6.01, 39.65], [-2.4, 9.28, 39.65], [0.29, 7.37, 39.65], [-3.45, 2.66, 39.65], [-5.6, 4.18, 39.65], [-0.96, 6.0, 39.65], [-3.27, 7.63, 39.65], [-0.95, 8.48, 38.29], [-3.28, 10.06, 38.2], [1.32, 6.8, 38.2], [-2.22, 6.68, 38.18], [-3.35, 5.08, 38.16], [-6.93, 5.15, 37.99], [-2.09, 1.72, 37.99], [-4.41, 3.57, 37.96], [-4.36, 10.85, 36.72], [2.43, 6.05, 36.72], [-5.64, 4.27, 36.73], [-3.35, 2.65, 36.72], [-1.01, 5.96, 36.55], [-3.3, 7.57, 36.55], [-2.25, 9.36, 36.56], [0.32, 7.54, 36.56], [-2.08, 6.86, 35.31], [-6.74, 5.04, 35.29], [-2.27, 1.84, 35.3], [-1.04, 8.39, 35.11], [-4.58, 3.38, 35.11], [-3.35, 10.12, 35.07], [1.4, 6.76, 35.1], [-3.28, 5.18, 34.98], [0.17, 7.78, 33.61], [-2.04, 9.34, 33.65], [2.26, 6.04, 33.6], [-2.1, 4.03, 33.62], [-8.12, 5.99, 33.6], [-0.92, 0.89, 33.67], [-3.37, 2.7, 33.67], [-5.66, 4.33, 33.58], [-3.28, 5.13, 32.25], [1.32, 6.8, 32.24], [-3.43, 10.16, 32.13], [-4.6, 3.34, 32.22], [-1.14, 8.49, 32.14], [-2.73, 1.2, 30.83], [-6.89, 5.22, 31.94], [-2.1, 6.95, 31.91], [-2.57, 9.35, 30.52], [-3.4, 7.54, 30.66], [-0.98, 6.02, 30.71], [-4.6, 11.05, 30.89]], "largest_force_eV_per_A": 0.055}, "notes_on_the_results": {"warnings": ["r²SCAN all but closes ErAuSn's gap, so its edges are less sure.", "Li₃NbO₄'s bare levels, and so the dipole, are those of its partly filled plane, and may be far from a real surface's. So may the line-up, where the crystals hardly bond.", "The joined cell has next to no gap in r²SCAN, so the offsets depend on how the states there are filled.", "The joined cell has rearranged, moving an atom of Li in Li₃NbO₄ by 1.4 Å, and another search could end elsewhere.", "The crystals have begun to react or mix, and the values include that. These atoms have lost at least half of their shortest bonds to their own crystal, and are bonded to the other: 1 Li of Li₃NbO₄ (from O to Er)."]}, "run_times": ["structure search with the learned potential PET-MAD and D3 (282 atoms): 824 s on 16 vCPUs (AMD EPYC).", "r²SCAN+rVV10 potentials and edges of a bulk crystal in our DFT code, 2 runs (3 to 32 atoms): 9 to 11 s each on 16 vCPUs (AMD EPYC).", "HSE06 band edges of a bulk crystal in our DFT code (3 atoms): 78 s on 16 vCPUs (Intel Xeon).", "HSE06 band edges of a bulk crystal in our DFT code (32 atoms): 17 s on 60 vCPUs (AMD EPYC).", "r²SCAN+rVV10 relaxation of a slab in our DFT code, 5 runs (90 to 282 atoms): 115 to 2,993 s each on 16 vCPUs (AMD EPYC, Intel Xeon).", "r²SCAN+rVV10 single point of a slab in our DFT code, 2 runs (282 atoms): 385 to 582 s each on 60 vCPUs (Intel Xeon).", "r²SCAN+rVV10 single point of a slab in our DFT code, 3 runs (90 to 192 atoms): 88 to 167 s each on 16 vCPUs (AMD EPYC, Intel Xeon)."]}